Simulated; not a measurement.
{"property": "segregation of a dopant, solute or vacancy to a planar fault", "host": "Rh", "host_structure": "fcc", "fault": "top of the slip by 1/6[1 1 -2] on (1 1 1)", "guest": "Ir on a site of Rh", "series": ["Guests on sites of Rh at the top of the slip by 1/6[1 1 -2] on (1 1 1) in fcc Rh"], "definition": "A segregation energy is that of the cell with the guest at a site, less that with it at the reference, 9.9 Å from the fault's middle. A negative one means that the fault binds the guest. The crystal has slipped by 0.56 of the vector, where its energy is highest, so a negative one lowers the barrier to slip.", "method": "r²SCAN, with plane waves and PAW, in a fixed periodic cell of 120 sites, in which the faults lie 22 Å apart and the guest 9.3 Å from its images. The learned potential PET-MAD, which knows no charge, relaxed 15 starts, with the guest or its neighbours pushed off each site. r²SCAN relaxed every atom, from each ideal site, keeping each start's symmetry, with each atomic plane's centre held sideways. The plane waves faded out smoothly about a cutoff of 570 eV, with Gaussian smearing of 0.2 eV, and energies are taken to zero width. It was relaxed on 4×4×1 k-points, and its energy is on 7×7×2. The DFT code's search for lower electronic states ran on each final structure, on the coarser mesh, and included magnetic ones. PBEsol and RPBE repeated the main sites as single points on r²SCAN's structures, at 360 and 360 eV. The structures were scaled by 0.995 for PBEsol and 1.014 for RPBE, which brings the pure host to that functional's own volume. There is no spin–orbit coupling, and no vibration or temperature. Neighbours are listed out to 3.28 Å, or to 1.22 times the nearest one's distance if that is more.", "known_errors": "These segregation energies haven't been checked against measurements. Wider or longer cells, or denser k-meshes, moved the energies of ten substitutional solutes in nonmagnetic elemental metals by 0.005 eV (5%) on average, and at most by 0.02. Larger cells weren't tried in compounds. A search with three times the starts and no symmetry changed one of 13 cases drawn at random, none of them an interstitial, by over 0.01 eV. That was Ni in TiN, by 0.06, which can leave its site in several directions. A metal's expansion is an estimate, corrected by the finer mesh's stress and a guessed stiffness, and can differ by 0.05 Å from its relaxed structure's.", "segregation_energy_on_the_site_nearest_the_fault's_middle_eV": {"r2SCAN": 0.052, "PBEsol": 0.051, "RPBE": 0.049}, "agreement": "The methods agree on the sign. They span 0.003, or 6% of their mean size.", "lowest_site_near_the_fault": {"height_ang": -3.32, "segregation_energy_eV": {"r2SCAN": -0.009, "PBEsol": -0.012, "RPBE": -0.01}}, "sites": [{"height_ang": -1.14, "segregation_energy_eV": {"r2SCAN": 0.052, "PBEsol": 0.051, "RPBE": 0.049}, "r2SCAN": {"without_the_guest": {"neighbours_ang": "2 Rh at 2.649, 3 Rh at 2.680, 6 Rh at 2.688, 1 Rh at 3.193", "bader_charge_e": -0.01}, "neighbours_ang": "2 Rh at 2.647, 1 Rh at 2.659, 2 Rh at 2.670, 4 Rh at 2.681, 2 Rh at 2.690, 1 Rh at 3.202", "move_off_the_site_ang": 0.01, "bader_charge_e": -0.16, "segregation_on_the_coarser_mesh_eV": 0.05}}, {"height_ang": -3.32, "segregation_energy_eV": {"r2SCAN": -0.009, "PBEsol": -0.012, "RPBE": -0.01}, "r2SCAN": {"without_the_guest": {"neighbours_ang": "3 Rh at 2.680, 9 Rh at 2.687", "bader_charge_e": 0.01}, "neighbours_ang": "3 Rh at 2.674, 7 Rh at 2.683, 2 Rh at 2.686", "move_off_the_site_ang": 0.01, "bader_charge_e": -0.14, "segregation_on_the_coarser_mesh_eV": -0.01}}, {"height_ang": -5.52, "segregation_energy_eV": {"r2SCAN": -0.005}, "r2SCAN": {"without_the_guest": {"neighbours_ang": "12 Rh at 2.687", "bader_charge_e": 0.0}, "neighbours_ang": "12 Rh at 2.684", "move_off_the_site_ang": 0.0, "bader_charge_e": -0.15, "segregation_on_the_coarser_mesh_eV": -0.005}}, {"height_ang": -7.71, "segregation_energy_eV": {"r2SCAN": 0.0}, "r2SCAN": {"without_the_guest": {"neighbours_ang": "12 Rh at 2.688", "bader_charge_e": 0.0}, "neighbours_ang": "12 Rh at 2.684", "move_off_the_site_ang": 0.0, "bader_charge_e": -0.15, "segregation_on_the_coarser_mesh_eV": 0.002}}, {"height_ang": -9.91, "role": "the reference", "stands_at_eV": 0.0, "r2SCAN": {"without_the_guest": {"neighbours_ang": "12 Rh at 2.688", "bader_charge_e": 0.0}, "neighbours_ang": "12 Rh at 2.684", "move_off_the_site_ang": 0.0, "bader_charge_e": -0.15}}], "change_in_the_fault's_energy_for_each_percent_of_those_sites_mJ_per_m2": {"about": "It's an estimate for dilute guests spread at random, with no segregation. One part sums the energies on the 6 atomic planes of Rh nearest the fault, and is uncertain by about 0.8, from the reference alone. The other is from the fault's own stress, as each per cent changes the lattice by +0.011%, taken as alike along all axes.", "r2SCAN": 1.9, "its_parts": {"from_the_sites": 1.9, "from_the_lattice": 0.0}}, "relaxation_volume_at_the_reference_from_the_cell's_pressure_r2SCAN_ang3": 0.4, "clean_fault_r2SCAN": {"energy_mJ_per_m2": 496, "expansion_along_the_normal_ang": 0.06, "volume_for_each_site_ang3": 13.77}, "perfect_crystal_r2SCAN": {"space_group": "Fm-3m (225)", "unstrained_cell_to_which_the_indices_refer": {"a_ang": 3.801, "b_ang": 3.801, "c_ang": 3.801, "alpha": 90.0, "beta": 90.0, "gamma": 90.0}, "bulk_modulus_at_fixed_shape_and_sites_GPa": 281}, "structures_r2SCAN": {"about": "The atoms are those nearest the guest, in Å from it, with z along the fault's normal.", "cell_ang": [[8.063, -4.655, 0.0], [0.0, 9.311, 0.0], [-0.591, 1.21, 22.007]], "at_a_height_of_-1.14_ang": ["Ir 0.000 0.000 0.000", "Rh -0.583 1.211 2.280", "Rh 0.758 -1.110 2.281", "Rh -1.335 -0.771 -2.166", "Rh 1.348 -0.771 -2.172", "Rh 0.007 1.553 -2.172", "Rh -1.336 -2.322 0.011", "Rh -2.679 0.004 0.011", "Rh 1.349 -2.319 0.008", "Rh -1.335 2.328 0.008", "Rh 1.350 2.327 0.009", "Rh 2.690 0.005 0.009", "Rh -1.934 -1.117 2.296", "Rh 2.108 1.217 2.296", "Rh 0.005 -3.107 -2.180", "Rh -2.689 1.558 -2.180", "Rh 2.700 1.559 -2.178", "Rh -0.587 -3.445 2.292", "Rh -3.276 1.214 2.292", "Rh 0.759 3.543 2.291", "Rh 3.448 -1.114 2.291", "Rh -0.585 -0.338 4.475", "Rh -1.338 0.779 -4.367", "Rh 0.005 -1.549 -4.367", "Rh 2.101 -3.441 2.288", "Rh -1.930 3.540 2.288", "Rh 1.350 0.779 -4.367", "Rh -2.681 -3.101 -2.175", "Rh -4.024 -2.323 0.009", "Rh -1.339 3.882 -2.175"], "at_the_reference": ["Ir 0.000 0.000 0.000", "Rh 1.342 -0.775 -2.191", "Rh -1.342 -0.775 -2.191", "Rh 0.000 1.549 -2.191", "Rh 1.341 0.774 2.192", "Rh 1.342 2.324 0.000", "Rh 2.684 0.000 0.000", "Rh 0.000 -1.550 2.192", "Rh -2.684 0.000 0.000", "Rh -1.342 0.774 2.191", "Rh -1.342 2.324 0.000", "Rh -1.342 -2.325 0.000", "Rh 1.342 -2.325 0.000", "Rh 2.693 1.554 -2.199", "Rh 0.000 -3.110 -2.199", "Rh -2.693 1.554 -2.199", "Rh 0.000 3.109 2.199", "Rh -2.693 -1.555 2.199", "Rh 2.693 -1.555 2.199", "Rh 4.032 -0.775 -2.195", "Rh 4.032 2.327 0.000", "Rh -1.344 3.879 -2.195", "Rh 0.000 4.655 0.000", "Rh 4.032 -2.328 0.000", "Rh 1.344 0.776 -4.390", "Rh 2.687 3.104 2.195", "Rh -2.687 -3.104 -2.195", "Rh 0.000 -1.552 -4.390", "Rh 1.344 -3.879 2.196", "Rh 2.687 -3.104 -2.195"]}, "run_times": ["r²SCAN relaxation of the perfect crystal, in the DFT code (1 atoms): 13 s on 8 vCPUs (AMD EPYC).", "r²SCAN single points of the perfect crystal, in the DFT code (10 atoms): 175 s on 8 vCPUs (AMD EPYC).", "r²SCAN relaxations and single points along a slip, in the DFT code, 2 runs (10 atoms): 179 to 1,861 s each on 16 vCPUs (AMD EPYC).", "a search of a guest's sites and forms on the learned potential PET-MAD (120 atoms): 35 s on 16 vCPUs (AMD EPYC).", "r²SCAN runs of the wide cell without a guest, in the DFT code, 2 runs (120 atoms): 303 to 1,125 s each on 16 vCPUs (AMD EPYC, Intel Xeon).", "r²SCAN relaxation and single point of a guest at one site, in the DFT code, 5 runs (120 atoms): 1,457 to 4,093 s each on 32 vCPUs (AMD EPYC, AMD EPYC 9755, Intel Xeon).", "PBEsol search for the perfect crystal's volume, in the DFT code (1 atoms): 7 s on 8 vCPUs (AMD EPYC).", "PBEsol single points on r²SCAN's structures, in the DFT code, 3 runs (120 atoms): 864 to 1,470 s each on 16 vCPUs (Intel Xeon).", "RPBE search for the perfect crystal's volume, in the DFT code (1 atoms): 8 s on 8 vCPUs (AMD EPYC).", "RPBE single points on r²SCAN's structures, in the DFT code, 3 runs (120 atoms): 847 to 945 s each on 16 vCPUs (Intel Xeon, Intel Xeon 6975P-C)."]}